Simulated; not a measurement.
{"formula": "Ra3Mg2Sb4", "space_group": "C2/m", "property": "plasma frequency and Fermi velocity", "method": {"name": "r²SCAN+rVV10", "program": "The DFT code and BoltzTraP2 26.3.1", "known_error": "In our tests on 28 metals, its plasma frequencies missed the measured ones by 13% in the median and were mostly too high, most of all in the magnets Fe and FeSn, at 1.7 and 2.6 times the measured."}, "notes": ["BoltzTraP2 interpolated the bands from 11776 irreducible k-points. The sums over the Fermi surface are at 300 K, without spin–orbit coupling. The plasma frequency is Drude's, unscreened. All electrons are taken to have one mean free path λ, which isn't calculated. Correlations that make electrons heavier are left out.", "The remaining notes are on the crystal's structure and ground state.", "Nearly all the compounds of Ra from which the hull is built are copies of like elements' compounds, so a missing competing phase is likelier than usual."], "caution": "Some of these results are doubtful; see the notes after them.", "values": {"plasma_frequency_eV": 0.7, "rms_fermi_velocity_1e5_m_per_s": 2.73, "resistivity_times_mean_free_path_1e-16_ohm_m2": 305, "lowest_plasma_frequency_eV": 0.21, "highest_plasma_frequency_eV": 0.92, "resistivity_times_mean_free_path_along_best_axis_1e-16_ohm_m2": 184, "resistivity_times_mean_free_path_along_worst_axis_1e-16_ohm_m2": null}, "structure": {"cell": {"a": 18.527, "b": 4.926, "c": 7.964, "beta": 112.61}, "sites": [["Ra", "2a", 0, 0, 0], ["Ra", "4i", 0.1409, 0, 0.5704], ["Mg", "4i", 0.3231, 0, 0.0269], ["Sb", "4i", 0.2072, 0, 0.184], ["Sb", "4i", 0.4867, 0, 0.3112]], "relaxed_in": "r²SCAN+rVV10", "starting_structure": "a guess, made by putting other elements into another crystal's structure, with its cell estimated from like compounds, by learned potentials and a fit to DFT's volumes"}, "ground_state": {"method": "r²SCAN+rVV10", "program": "dft", "energy_above_hull_meV_per_atom": 0, "magnetic_order": "none"}, "notes_on_the_results": {"notes": ["The plasma frequency is 0.92 eV along c, 0.74 along b and 0.21 normal to the bc plane, with a root mean square of 0.70. On their own k-mesh, these sums have 0.093 states per eV and atom at the Fermi level.", "The resistivity times λ is 184 × 10⁻¹⁶ Ω m² along c, 257 along b and 2000 normal to the bc plane, with a harmonic mean of 305. A product of over 999 isn't given as a value, since it is only rough, and the k-mesh's noise can make it far too low.", "In this method it has few carriers, whose number rests on a slight overlap of the bands, so these figures are only rough.", "The remaining notes are on the crystal's structure and ground state.", "The ground state's bands, in r²SCAN+rVV10, touch or overlap only slightly, and that functional can close a real gap."]}, "run_times": {"this_property": ["r²SCAN+rVV10 single point with band energies, 16 runs (9 atoms, 135 k-points): from 22 s (bands at 176 k-points) to 10 min (bands at 1,352 k-points) on 16 vCPUs, summing to 43 min.", "BoltzTraP2, band interpolation and Boltzmann transport, 4 runs (9 atoms, 3 bands): from 3 s (69 irreducible k-points) to 8 s (1,352 irreducible k-points) on 4 vCPUs (AMD EPYC), summing to 17 s.", "BoltzTraP2, band interpolation and Boltzmann transport, 2 runs (9 atoms, 3 bands): 33 s (3,958 irreducible k-points) and 7.3 min (11,776 irreducible k-points) on 32 vCPUs (Intel Xeon).", "Together these used 16 vCPU-hours."]}}